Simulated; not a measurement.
{"formula": "Ba3Sr2Ti5O15", "space_group": "C2/m", "property": "the electronic and static permittivities, Born charges and optical vibrations at Γ", "method": {"name": "the dielectric response, starting from the crystal as relaxed in RPBE", "program": "our DFT code", "run_in": "RPBE", "as_run": ["Our DFT code calculated the response to a field and the vibrations at Γ by perturbation theory in RPBE, for the relaxed crystal."], "by_quantity": ["birefringence: RPBE, of the electrons alone, at long wavelengths; in size", "refractive index: RPBE, of the electrons alone, at long wavelengths"], "in_general": "Perturbation theory gives the electronic permittivity and, except in most magnets, the Born charges. Where it can't take the ground state's functional, another stands in. Harmonic vibrations give the ions' part. Against measurements, r²SCAN's electronic permittivity was typically 5% off (HSE06's 2%), at worst 31% high or 66% low, and the top frequency 3%. Across 120 crystals, r²SCAN's static permittivity was typically 4% off below 20, and 21% above. Our DFT code gives the electrons' response and force constants. A repeat uses VASP. Our own scripts take slopes where runs give only forces or Berry phases, impose symmetry and sum rules, find the modes, and apply Gonze and Lee's formulas.", "caveats": ["The real crystal has Ba and Sr at random. This is an ordered model of it, in a supercell of five formula units, which isn't cubic."]}, "notes": ["Our DFT code calculated the response to a field and the vibrations at Γ by perturbation theory in RPBE, for the relaxed crystal."], "caution": "Some of these results are doubtful; see the notes after them.", "structure": {"cell": {"a": 17.056, "b": 5.69, "c": 6.97, "beta": 105.8}, "sites": [["Ba", "2a", 0, 0, 0], ["Ba", "4i", 0.4003, 0, 0.6014], ["Sr", "4i", 0.1995, 0, 0.8008], ["Ti", "2c", 0, 0, 0.5], ["Ti", "4i", 0.2011, 0, 0.3002], ["Ti", "4i", 0.3978, 0, 0.0993], ["O", "2b", 0, 0.5, 0], ["O", "4f", 0.25, 0.25, 0.5], ["O", "4i", 0.1006, 0, 0.399], ["O", "4i", 0.2995, 0, 0.1993], ["O", "8j", 0.0521, 0.2476, 0.6999], ["O", "8j", 0.1531, 0.2506, 0.0971]], "relaxed_in": "RPBE", "starting_structure": "a guess, made by putting Sr on some of the Ba sites of a supercell of BaTiO3"}, "values": {"electronic_permittivity": 6.56, "static_permittivity": null, "refractive_index": 2.56, "birefringence": 0.003, "lowest_optical_vibration_at_Γ_in_cm⁻¹": -245, "highest_vibration_at_Γ_without_the_longitudinal_shift_in_cm⁻¹": 707, "highest_vibration_at_Γ_with_the_longitudinal_shift_in_cm⁻¹": 707}, "notes_on_the_results": {"notes": ["Electronic permittivity ε∞, with the ions held: 6.55 along b, and from 6.55 to 6.57 in the plane of a and c, with a mean of 6.56. Well below the gap and above the vibrations, the mean gives a refractive index of 2.560, and the birefringence is 0.003.", "Born charges in e, as means over directions, with their range over an element's sites: Ba +2.74 to +2.75, Sr +2.58, Ti +7.36 to +7.44, O −3.39 to −3.34.", "The static permittivity is too unsure to count as a result. A vibration at Γ is imaginary, at 245i cm⁻¹, so in RPBE the crystal would distort, unless zero-point motion or heat holds it. The ions' response holds only at a minimum. Moving the atoms along the vibration at 245i cm⁻¹ would lower the space group to Cm. From the electrons and the real vibrations alone, the static permittivity would be 9.63 along b, and from 9.60 to 9.99 in the plane of a and c, with a mean of 9.74.", "Optical vibrations at Γ, without the longitudinal shift, run from 245i to 707 cm⁻¹, and number 72. Other imaginary ones lie at 244i and 243i cm⁻¹. The lowest one's kinetic energy is 56% O and 43% Ti, and the highest one's 97% O. With the field that a long polar wave brings, the highest frequency in any direction is 707 cm⁻¹.", "By site, the lowest vibration's kinetic energy is 17% Ti3, 17% Ti2, 14% O3 and 10% O4."], "on_the_method": {"caveats": ["The static permittivity is too unsure to count as a result. A vibration at Γ is imaginary, at 245i cm⁻¹, so in RPBE the crystal would distort, unless zero-point motion or heat holds it.", "Other imaginary ones lie at 244i and 243i cm⁻¹."]}}, "run_times": {"this_calculation": ["Our DFT code, RPBE DFPT Γ-point phonons, permittivity and Born charges with their ground state (25 atoms, 48 k-points, further k-points of its own for the field's response): 1.9 min on 16 vCPUs (AMD EPYC)."]}}